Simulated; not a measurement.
{"formula": "Fr4CuSb2Cl12", "space_group": "C2/m", "property": "a calculation that gave no result", "of": {"calculation": "the spins' linear response", "settings": {"transition": "Curie", "functional": "r2SCAN"}}, "method": {"name": "the spins' linear response, for the crystal as relaxed in r²SCAN+rVV10", "program": "dft"}, "notes": ["The remaining notes are on the crystal's structure and ground state.", "Nearly all the compounds of Fr from which the hull is built are copies of like elements' compounds, so a missing competing phase is likelier than usual.", "Without a U, r²SCAN+rVV10 can turn an insulating oxide or halide with moments into a metal.", "r²SCAN+rVV10 can give a metal moments that are too large, or that the real one lacks, and can choose the wrong order."], "caution": "The crystal's structure or ground state is in some doubt; see the notes after the results.", "structure": {"cell": {"a": 13.045, "b": 7.335, "c": 13.015, "beta": 111.83}, "sites": [["Fr", "4i", 0.1227, 0, 0.3735], ["Fr", "4i", 0.3741, 0, 0.1232], ["Cu", "2a", 0, 0, 0], ["Sb", "4i", 0.2535, 0, 0.7488], ["Cl", "4i", 0.1286, 0, 0.87], ["Cl", "4i", 0.37, 0, 0.6272], ["Cl", "8j", 0.1121, 0.2247, 0.113], ["Cl", "8j", 0.1333, 0.2395, 0.6309]], "relaxed_in": "r²SCAN+rVV10", "starting_structure": "a guess, made by putting other elements into another crystal's structure, with its cell estimated from like compounds, by learned potentials and a fit to DFT's volumes"}, "ground_state": {"method": "r²SCAN+rVV10", "program": "dft", "energy_above_hull_meV_per_atom": 0, "magnetic_order": "ferromagnetic", "kind_of_order_is_decided_in_this_method": false}, "notes_on_the_results": {"notes": ["The calculation in r²SCAN gave no ordering temperature. In this calculation the moments die, so there is nothing to couple.", "The remaining notes are on the crystal's structure and ground state.", "The magnetic order is undecided, since no order with opposed spins was tried.", "The ground state's Fermi level lies about 0.5 eV below a gap of about 2.0 eV, with 1 hole between them for every 19 atoms."]}, "run_times": {"this_calculation": ["r²SCAN single point (19 atoms, 24 k-points, spin-polarised, light settings): 45 s on 16 vCPUs (Intel Xeon)."]}}